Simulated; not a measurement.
{"series": "Adsorption of the hydrides of Si, P, S and Cl on α-cristobalite SiO₂(101) with 4.9 Cl per nm², beyond DFT", "what_changes": "the element", "about": "These values are gathered from the members' own records, and the series may have further members that aren't given here. A pair of members is compared in the methods that have both. The methods disagree on it if two put it in opposite orders, each by more than any stated margin, and it's otherwise too close to tell if one is within that margin. Signs are counted likewise. A percentage is null where the mean size is within the margin. Agreement between methods doesn't show that they're right.", "quantities": [{"quantity": "adsorption energy, in eV", "methods_and_checks": ["Plane-wave PAW DFT, with one adsorbate in a periodic slab's cell. A learned potential proposed the poses, r²SCAN+rVV10 relaxed the best, and the other functionals took its lowest structure, which they relaxed again on metals and left as it was elsewhere, so another form may be lower in them. Each value is for the lowest structure found in which the adsorbate stays whole, counted from the clean slab and the free adsorbate, and is negative for binding. A member that reacted in every start, or in effect in its lowest structure, is missing. Reactions weren't searched for and no barrier was calculated, so a member with no remark on a lower product may be only metastable too. Members can also differ in their cell, as each one's coverage shows, and unlike surfaces in their slab's thickness and in how fully they're ended. The methods beyond DFT are single points on r²SCAN+rVV10's structures. The RPA takes the whole slab and PBEsol's orbitals, and rSE adds renormalised single excitations. A CCSD(T)-corrected value is RPA+rSE's on the slab, or failing that r²SCAN+rVV10's, plus CCSD(T)'s difference from it on a capped cluster."], "members": [{"member": "SiH4", "note": "0.6 per nm²; no bond to the surface; in r²SCAN+rVV10 its class is unchecked against measurements; in CCSD(T) its class is unchecked against measurements", "CCSD(T)-corrected": -0.21, "RPA+rSE": -0.21, "RPA": -0.15, "r²SCAN+rVV10": -0.22, "rev-vdW-DF2": -0.19, "RPBE-D3": -0.19, "HSE06-D3": -0.28, "ωB97M-V": -0.26}, {"member": "H2S", "note": "0.6 per nm²; no bond to the surface; in r²SCAN+rVV10 its class is unchecked against measurements; in CCSD(T) its class is unchecked against measurements", "CCSD(T)-corrected": -0.21, "RPA+rSE": -0.21, "RPA": -0.14, "r²SCAN+rVV10": -0.22, "rev-vdW-DF2": -0.18, "RPBE-D3": -0.18, "HSE06-D3": -0.25, "ωB97M-V": -0.24}, {"member": "HCl", "note": "0.6 per nm²; hydrogen-bonded; in r²SCAN+rVV10 its class is unchecked against measurements; in CCSD(T) its class is unchecked against measurements", "CCSD(T)-corrected": -0.17, "RPA+rSE": -0.17, "RPA": -0.1, "r²SCAN+rVV10": -0.19, "rev-vdW-DF2": -0.15, "RPBE-D3": -0.14, "HSE06-D3": -0.2, "ωB97M-V": -0.19}], "agreement": {"margin": 0.05, "all methods": {"on_each_member's_sign": {"agree": 3, "disagree": 0}, "on_each_pair's_order": {"agree": 0, "disagree": 0, "too_close_to_tell": 3}}, "RPA+rSE against CCSD(T)-corrected": {"on_each_member's_sign": {"agree": 3, "disagree": 0}, "on_each_pair's_order": {"agree": 0, "disagree": 0, "too_close_to_tell": 3}, "mean_difference": 0.0, "mean_absolute_difference_as_percent_of_the_mean_size": 0.0, "mean_absolute_difference_in_changes_between_members_as_percent_of_their_mean_size": null}, "RPA against CCSD(T)-corrected": {"on_each_member's_sign": {"agree": 3, "disagree": 0}, "on_each_pair's_order": {"agree": 0, "disagree": 0, "too_close_to_tell": 3}, "mean_difference": 0.0667, "mean_absolute_difference_as_percent_of_the_mean_size": 33.9, "mean_absolute_difference_in_changes_between_members_as_percent_of_their_mean_size": null}, "r²SCAN+rVV10 against CCSD(T)-corrected": {"on_each_member's_sign": {"agree": 3, "disagree": 0}, "on_each_pair's_order": {"agree": 0, "disagree": 0, "too_close_to_tell": 3}, "mean_difference": -0.0133, "mean_absolute_difference_as_percent_of_the_mean_size": 6.8, "mean_absolute_difference_in_changes_between_members_as_percent_of_their_mean_size": null}, "rev-vdW-DF2 against CCSD(T)-corrected": {"on_each_member's_sign": {"agree": 3, "disagree": 0}, "on_each_pair's_order": {"agree": 0, "disagree": 0, "too_close_to_tell": 3}, "mean_difference": 0.0233, "mean_absolute_difference_as_percent_of_the_mean_size": 11.9, "mean_absolute_difference_in_changes_between_members_as_percent_of_their_mean_size": null}, "RPBE-D3 against CCSD(T)-corrected": {"on_each_member's_sign": {"agree": 3, "disagree": 0}, "on_each_pair's_order": {"agree": 0, "disagree": 0, "too_close_to_tell": 3}, "mean_difference": 0.0267, "mean_absolute_difference_as_percent_of_the_mean_size": 13.6, "mean_absolute_difference_in_changes_between_members_as_percent_of_their_mean_size": null}, "HSE06-D3 against CCSD(T)-corrected": {"on_each_member's_sign": {"agree": 3, "disagree": 0}, "on_each_pair's_order": {"agree": 0, "disagree": 0, "too_close_to_tell": 3}, "mean_difference": -0.0467, "mean_absolute_difference_as_percent_of_the_mean_size": 23.7, "mean_absolute_difference_in_changes_between_members_as_percent_of_their_mean_size": null}, "ωB97M-V against CCSD(T)-corrected": {"on_each_member's_sign": {"agree": 3, "disagree": 0}, "on_each_pair's_order": {"agree": 0, "disagree": 0, "too_close_to_tell": 3}, "mean_difference": -0.0333, "mean_absolute_difference_as_percent_of_the_mean_size": 16.9, "mean_absolute_difference_in_changes_between_members_as_percent_of_their_mean_size": null}}}]}